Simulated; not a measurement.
{"formula": "La6Al2GeS14", "space_group": "P3", "property": "Raman spectrum", "method": {"name": "harmonic modes at Γ, from force constants, Born charges and Raman tensors by perturbation theory in r²SCAN, with Placzek's formula for a powder's areas at 532 nm and 300 K, off resonance", "program": "The DFT code, with our own scripts for the modes, their symmetries and their areas", "known_error": "In our tests on 40 insulators, half of 110 measured Raman lines were met within 1.4%, and nine in ten within 7%; the line of largest area was the one that is measured strongest in 8 of 10 crystals (whose spectra we took from memory), and no efficiency was set against a measured one."}, "notes": ["Strongest means of largest area. Widths aren't calculated, and a narrow line may stand taller.", "Only a few kinds of bond are examined in naming a mode's motion, so it may also stretch others.", "Stability away from Γ wasn't calculated.", "The remaining notes are on the crystal's structure and ground state.", "The gap in r²SCAN is typically 20 to 30% too narrow, by our tests."], "caution": "Some of these results are doubtful; see the notes after them.", "values": {"lines_allowed_by_symmetry": 44, "strongest_line_cm-1": 366, "strongest_line_percent_of_area": 25, "strongest_line_efficiency_1e-9_per_cm_per_sr": 560, "total_efficiency_1e-9_per_cm_per_sr": 2200, "lines": [{"frequency_cm-1": 54, "symmetry": "A", "area_percent_of_strongest": 4, "kinetic_energy_and_motion": "La 83%, S 16%"}, {"frequency_cm-1": 72, "symmetry": "E", "area_percent_of_strongest": 2, "kinetic_energy_and_motion": "La 88%"}, {"frequency_cm-1": 79, "symmetry": "E", "area_percent_of_strongest": 4, "kinetic_energy_and_motion": "La 78%"}, {"frequency_cm-1": 80, "symmetry": "A", "area_percent_of_strongest": 13, "kinetic_energy_and_motion": "La 63%, S 29%"}, {"frequency_cm-1": 84, "symmetry": "E", "area_percent_of_strongest": 2, "kinetic_energy_and_motion": "La 81%"}, {"frequency_cm-1": 88, "symmetry": "A", "area_percent_of_strongest": 11, "kinetic_energy_and_motion": "La 65%, S 19%"}, {"frequency_cm-1": 99, "symmetry": "A", "area_percent_of_strongest": 3, "kinetic_energy_and_motion": "La 51%, S 41%"}, {"frequency_cm-1": 102, "symmetry": "E", "area_percent_of_strongest": 3, "kinetic_energy_and_motion": "La 76%"}, {"frequency_cm-1": 109, "symmetry": "E", "area_percent_of_strongest": 3, "kinetic_energy_and_motion": "La 82%"}, {"frequency_cm-1": 120, "symmetry": "E", "area_percent_of_strongest": 4, "kinetic_energy_and_motion": "La 37%, Ge 31%, S 30%"}, {"frequency_cm-1": 126, "symmetry": "A", "area_percent_of_strongest": 12, "kinetic_energy_and_motion": "La 61%, S 25%"}, {"frequency_cm-1": 138, "symmetry": "A", "area_percent_of_strongest": 3, "kinetic_energy_and_motion": "La 61%, S 26%"}, {"frequency_cm-1": 142, "symmetry": "E", "area_percent_of_strongest": 27, "kinetic_energy_and_motion": "S 73%"}, {"frequency_cm-1": 151, "symmetry": "E", "area_percent_of_strongest": 6, "kinetic_energy_and_motion": "S 71%, La 16%"}, {"frequency_cm-1": 160, "symmetry": "E", "area_percent_of_strongest": 19, "kinetic_energy_and_motion": "S 92%"}, {"frequency_cm-1": 165, "symmetry": "A", "area_percent_of_strongest": 12, "kinetic_energy_and_motion": "La 73%, S 21%"}, {"frequency_cm-1": 165, "symmetry": "E", "area_percent_of_strongest": 4, "kinetic_energy_and_motion": "S 81%, La 16%"}, {"frequency_cm-1": 168, "symmetry": "A", "area_percent_of_strongest": 4, "kinetic_energy_and_motion": "S 46%, La 43%"}, {"frequency_cm-1": 182, "symmetry": "E", "area_percent_of_strongest": 7, "kinetic_energy_and_motion": "S 88%"}, {"frequency_cm-1": 186, "symmetry": "A", "area_percent_of_strongest": "<1", "kinetic_energy_and_motion": "S 88%"}, {"frequency_cm-1": 190, "symmetry": "E", "area_percent_of_strongest": 6, "kinetic_energy_and_motion": "S 93%"}, {"frequency_cm-1": 200, "symmetry": "A", "area_percent_of_strongest": "<1", "kinetic_energy_and_motion": "S 86%"}, {"frequency_cm-1": 210, "symmetry": "A", "area_percent_of_strongest": 3, "kinetic_energy_and_motion": "S 86%"}, {"frequency_cm-1": 210, "symmetry": "E", "area_percent_of_strongest": 12, "kinetic_energy_and_motion": "S 90%"}, {"frequency_cm-1": 213, "symmetry": "E", "area_percent_of_strongest": 36, "kinetic_energy_and_motion": "S 91%"}, {"frequency_cm-1": 222, "symmetry": "E", "area_percent_of_strongest": 4, "kinetic_energy_and_motion": "S 91%"}, {"frequency_cm-1": 229, "symmetry": "A", "area_percent_of_strongest": 2, "kinetic_energy_and_motion": "S 74%, Al 18%; stretches Al–S"}, {"frequency_cm-1": 232, "symmetry": "A", "area_percent_of_strongest": 1, "kinetic_energy_and_motion": "S 68%, Al 26%"}, {"frequency_cm-1": 238, "symmetry": "A", "area_percent_of_strongest": 3, "kinetic_energy_and_motion": "S 78%, Al 16%"}, {"frequency_cm-1": 249, "symmetry": "A", "area_percent_of_strongest": 9, "kinetic_energy_and_motion": "S 81%"}, {"frequency_cm-1": 252, "symmetry": "E", "area_percent_of_strongest": 13, "kinetic_energy_and_motion": "S 75%, Al 20%"}, {"frequency_cm-1": 263, "symmetry": "E", "area_percent_of_strongest": 8, "kinetic_energy_and_motion": "S 88%"}, {"frequency_cm-1": 267, "symmetry": "A", "area_percent_of_strongest": 1, "kinetic_energy_and_motion": "S 91%"}, {"frequency_cm-1": 273, "symmetry": "E", "area_percent_of_strongest": 4, "kinetic_energy_and_motion": "S 77%, Al 18%; stretches Al–S"}, {"frequency_cm-1": 278, "symmetry": "A", "area_percent_of_strongest": 15, "kinetic_energy_and_motion": "S 95%"}, {"frequency_cm-1": 283, "symmetry": "A", "area_percent_of_strongest": 5, "kinetic_energy_and_motion": "S 88%"}, {"frequency_cm-1": 298, "symmetry": "E", "area_percent_of_strongest": 2, "kinetic_energy_and_motion": "S 92%"}, {"frequency_cm-1": 328, "symmetry": "E", "area_percent_of_strongest": "<1", "kinetic_energy_and_motion": "S 65%, Al 31%"}, {"frequency_cm-1": 353, "symmetry": "A", "area_percent_of_strongest": 11, "kinetic_energy_and_motion": "S 98%"}, {"frequency_cm-1": 366, "symmetry": "A", "area_percent_of_strongest": 100, "kinetic_energy_and_motion": "S 99%; stretches Ge–S"}, {"frequency_cm-1": 380, "symmetry": "E", "area_percent_of_strongest": 5, "kinetic_energy_and_motion": "S 68%, Ge 30%; stretches Ge–S"}, {"frequency_cm-1": 420, "symmetry": "A", "area_percent_of_strongest": 7, "kinetic_energy_and_motion": "S 71%, Ge 29%; stretches Ge–S"}, {"frequency_cm-1": 430, "symmetry": "E", "area_percent_of_strongest": 3, "kinetic_energy_and_motion": "Al 58%, S 41%; stretches Al–S"}, {"frequency_cm-1": 485, "symmetry": "A", "area_percent_of_strongest": "<1", "kinetic_energy_and_motion": "Al 60%, S 39%; stretches Al–S"}], "optical_modes_by_where_symmetry_allows_them": {"Raman and infrared": "22A + 22E"}, "mean_electronic_permittivity": 6.27}, "structure": {"cell": {"a": 10.289, "c": 5.936}, "sites": [["La", "3d", 0.102, 0.2993, 0], ["La", "3d", 0.4598, 0.4321, 0.5129], ["Al", "1a", 0, 0, 0.586], ["Al", "1b", "1/3", "2/3", 0.7409], ["Ge", "1c", "2/3", "1/3", 0.0893], ["S", "1a", 0, 0, 0.2146], ["S", "1c", "2/3", "1/3", 0.7216], ["S", "3d", 0.1026, 0.5805, 0.9676], ["S", "3d", 0.1825, 0.4351, 0.512], ["S", "3d", 0.231, 0.1462, 0.7311], ["S", "3d", 0.4407, 0.1857, 0.2361]], "relaxed_in": "r²SCAN", "starting_structure": "a guess, made by putting other elements into another crystal's structure, and relaxing or resizing it with learned potentials"}, "ground_state": {"method": "r²SCAN", "program": "dft", "energy_above_hull_meV_per_atom": 1, "magnetic_order": "none"}, "notes_on_the_results": {"notes": ["In the vibration at 366 cm⁻¹, with the largest move of an atom taken as 0.1 Å, the first-order changes of length include +0.06 to +0.10 Å for Ge–S (2.18 to 2.22 Å long, and changing most at 2.22) and −0.06 to 0.00 Å for La–S (2.86 to 3.27 Å long, and changing most at 3.10).", "For the three strongest lines, the sites with at least 15% of the kinetic energy are: S6 (83%) and S2 (16%) in the A line at 366 cm⁻¹; S6 (44%) and S2 (27%) in the E line at 213 cm⁻¹; S4 (42%) and S5 (23%) in the E line at 142 cm⁻¹. An element's sites are numbered in the structure's order.", "With a least direct gap of only 2.61 eV in r²SCAN, the Raman strengths are rough, and in our test a gap of 1.2 eV gave ZnO the wrong strongest line. They grow fast as a gap narrows, so any error in the gap shows in them, and a laser of 2.33 eV that is near the real gap, or above it, gives other strengths, by resonance.", "Polar modes are given at their transverse frequencies, with only the Raman area that is scattered within about 15 cm⁻¹ of those. Their longitudinal and oblique waves scatter at other frequencies, up to 495 cm⁻¹, and are left out of the lines, the total and the shares."]}, "run_times": {"this_property": ["r²SCAN DFPT Γ-point phonons, permittivity and Born charges with their ground state (23 atoms, 36 k-points, further k-points of its own for the field's response): 1.8 min on 16 vCPUs (AMD EPYC).", "r²SCAN DFPT Raman tensors and χ⁽²⁾ with their ground state (23 atoms, 36 k-points, 45-point k-mesh for the density and further k-points of its own for the field's response): 6.5 min on 16 vCPUs (Intel Xeon).", "Together these used 2.2 vCPU-hours."]}}